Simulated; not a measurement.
{"reaction": "SiH2ClF + HF → SiH2F2 + HCl", "what": "Protolysis in the gas: the F of HF takes the place of Cl on Si, and that leaves with its H.", "about": "One reaction of two uncharged molecules in the gas. The first is a precursor for atomic layer or chemical vapour deposition, a fragment of one or the product of its earlier exchanges, and the other a co-reactant, etchant, by-product or radical that it may meet. Such reactions run where doses overlap, and are only analogues of those on a surface. The reaction was listed by rule, so the same pair may react faster in another way, and its molecules may never have been made. Each is taken as a monomer, though some, such as BH3 and many of Al's, dimerise. Formulas show which atoms are joined, and no multiple bonds.", "method": {"program": "PySCF 2.15.1, in Gaussian basis sets with density fitting. Elements beyond Kr have scalar-relativistic core potentials, and lighter ones no relativity.", "search": "The learned potential OrbMol-v2 searched each molecule's shapes, conformers and spins. It sought the path from random guesses with the bonds half made, and by drawing the free molecules together, and followed each saddle down on both sides. Isomers of one complex are taken to interconvert freely.", "structures": "The lowest few forms of each molecule and the lowest path's saddles were relaxed in ωB97X-D3(BJ), in def2-TZVP with def2-SVP on C and H. So were that path's intermediates, and the reactants' complex and the deepest one where the potential binds them by over 34 kJ/mol, in one whole spin. That functional also gave the harmonic vibrations (by finite differences), the dipoles, the Mayer bond orders and the Hirshfeld charges, whose free atoms are spherical, spin-restricted Hartree–Fock ones.", "energies": "Single points on those structures in def2-TZVPD, with no counterpoise correction. ωB97M-V is the main method, and each molecule has the spin that is lowest in it. Open shells are unrestricted, and so is a singlet saddle, pair's complex or molecule with a partly filled d shell, where ωB97X-D3(BJ) finds that lower. Those states were tested for stability only in that functional, from which the others start. The d⁰ molecules of Cr, Ru and Os were tested too, unless a doubt says otherwise, but are taken as open shells only where all four functionals prefer that by 8 kJ/mol or more, since exact exchange favours it. Other singlet molecules are restricted and untested. r²SCAN has no exact exchange, and usually puts barriers too low. Spin–orbit coupling is left out, but for the levels of free O, OH and halogen atoms, which are from separate first-order PBE0 runs in our DFT code.", "CCSD(T)": "On restricted Hartree–Fock orbitals with a frozen core, in def2-TZVPP, plus MP2's change on going to def2-QZVPP. It isn't extrapolated to a complete basis. Transition metals' outer s and p shells, and the d shells of Ga to Br and In to I, are correlated in these valence bases with no counterpoise correction, which overbinds their saddles and complexes (by up to 26 kJ/mol, or 39%, in a few tests in MP2).", "thermal_terms": "Ideal gases at 1 bar, of rigid rotors with unscaled harmonic vibrations, each in one conformer. The entropy of modes under about 100 cm⁻¹ is damped by Grimme's formula. All the methods share these terms.", "rates": "Transition-state theory from the free reactants over each saddle, with Eckart's tunnelling. That is in series with their meeting, as hard spheres 5 Å across, and with the products' parting, by detailed balance with such a meeting (or for a single product, with its falling apart at kT/h). They're forward rates, in the limit of high pressure, with any complex in a steady state. An error of 10 kJ/mol changes one eightfold at 300 °C. The shared entropies' error can be tenfold too, and isn't in the spread."}, "known_errors": ["Against measurements on small molecules, ωB97M-V missed three of our five marks. Its reaction enthalpies are off by 7 kJ/mol on average (8%) in 27 cases with no transition metal, which passed, and by 20 (24%) in 14 with one, which missed. Its 16 rates of abstraction are off threefold on average, which passed. Its 12 other rates are off twentyfold, and their changes between like cases by 106%, which missed. The worst are its only two of transition metals: Ti(NMe2)4 with NH3 is ten million times too slow, for no known reason, and Fe(CO)4 with H2, which changes spin, 20,000 times too fast. Its 20 activation energies are off by 7 kJ/mol (42%), which missed. In that order CCSD(T), which lacks that Ti case, is off by 6%, 16%, elevenfold, eightfold and 21%. Four more cases have no calculated rate. Nearly all the rates are of silanes and germanes, and none is of Mo, W, Ru, Rh or Ir, nor of an exchange between centres, a silylation, an addition to an oxo or a transfer of O.", "In 47 random cases with a rate, most of them small, a separate search from other random starts gave one over ten times higher in 1 (2%), by 300,000 times, and over ten times lower in 2.", "DFT refines only the potential's lowest saddle for a stage, unless that fails. "], "molecules": {"SiH2ClF": {"spin": "singlet", "reacting_bonds": ["Si–Cl 2.04 Å, order 1.18"], "charges_e": ["Si +0.44"], "dipole_D": 1.38, "symmetry_number": 1}, "HF": {"spin": "singlet", "reacting_bonds": ["H–F 0.93 Å, order 0.97"], "dipole_D": 1.9, "symmetry_number": 1}, "SiH2F2": {"spin": "singlet", "reacting_bonds": ["Si–F 1.59 Å, order 1.12"], "charges_e": ["Si +0.53"], "dipole_D": 1.51, "symmetry_number": 2}, "HCl": {"spin": "singlet", "reacting_bonds": ["H–Cl 1.28 Å, order 0.99"], "dipole_D": 1.26, "symmetry_number": 1}}, "reaction_enthalpy_at_298_K_kJ_mol": {"ωB97M-V": -50.1, "PW6B95-D3(BJ)": -48.9, "PBE0-D3(BJ)": -42.9, "r²SCAN-D4": -50.9, "CCSD(T)": -52.8, "range": "9.9 kJ/mol, 20% of their mean size", "signs": "agree"}, "of_which_zero_point_kJ_mol": -3.6, "reaction_entropy_at_298_K_J_mol_K": -4.7, "ωB97M-V_reaction_free_energy_at_1_bar_kJ_mol": {"100 °C": -48.3, "200 °C": -47.7, "300 °C": -47.0, "400 °C": -46.4}, "paths": [{"whole_spin": "singlet", "tries": 192, "path": "The lowest found. A lower one may exist.", "stages": [{"saddle_between": "the reactants' complex and the products' complex, by descents in DFT", "imaginary_mode_cm-1": "240i", "enthalpy_over_the_free_reactants_at_298_K_kJ_mol": {"ωB97M-V": 87.3, "PW6B95-D3(BJ)": 87.9, "PBE0-D3(BJ)": 85.8, "r²SCAN-D4": 78.8, "CCSD(T)": 99.4, "range": "20.6 kJ/mol, 23% of their mean size", "signs": "agree"}, "of_which_zero_point_kJ_mol": 4.2, "entropy_at_298_K_J_mol_K": -137.1, "parting": ["Si–Cl 2.31 Å, order 0.77", "H–F 1.01 Å, order 0.70"], "forming": ["Si–F 1.97 Å, order 0.48", "H–Cl 1.78 Å, order 0.27"], "charge_on_the_first_reactants_atoms_e": -0.11, "structure_Å": "F 0.00 0.00 0.00; Si 0.40 -1.40 0.70; H 0.37 -2.35 -0.41; H 1.64 -0.97 1.37; Cl 0.17 -3.06 2.28; F -1.44 -1.28 1.38; H -1.29 -2.07 1.99"}]}], "rates": {"°C": [100, 200, 300, 400], "log10_rate_constant_cm3_per_molecule_and_s": {"ωB97M-V": [-25.8, -23.1, -21.3, -20.0], "PW6B95-D3(BJ)": [-25.9, -23.1, -21.3, -20.0], "PBE0-D3(BJ)": [-25.6, -22.9, -21.1, -19.9], "r²SCAN-D4": [-24.6, -22.1, -20.5, -19.3], "CCSD(T)": [-27.5, -24.4, -22.4, -20.9], "range": [2.9, 2.3, 1.9, 1.6]}, "ωB97M-V_log10_chance_per_collision": [-16.5, -13.9, -12.1, -10.9], "ωB97M-V_limited_at_300_°C_by": "a saddle", "ωB97M-V_tunnelling_factor_at_the_highest_saddle": [1.0, 1.0, 1.0, 1.0]}, "run_times": ["search over shapes, conformers and spins, with the learned potential OrbMol-v2, 4 runs (2 to 5 atoms): 10 to 23 s each on 4 vCPUs (AMD EPYC).", "ωB97X-D3(BJ) relaxations and vibrations, and single points in four functionals, in PySCF, 4 runs (2 to 5 atoms): 8 to 51 s each on 4 vCPUs (AMD EPYC).", "search for a reaction's path, with the learned potential OrbMol-v2, 2 runs (7 atoms): 91 to 245 s each on 16 vCPUs (AMD EPYC, Intel Xeon).", "ωB97X-D3(BJ) saddle search and vibrations, and single points in four functionals, in PySCF (7 atoms): 396 s on 8 vCPUs (AMD EPYC).", "CCSD(T) in a triple-zeta basis, and MP2 in that and a quadruple-zeta one, in PySCF (7 atoms): 131 s on 8 vCPUs (AMD EPYC).", "CCSD(T) in a triple-zeta basis, and MP2 in that and a quadruple-zeta one, in PySCF, 4 runs (2 to 5 atoms): 4 to 50 s each on 4 vCPUs (AMD EPYC)."]}